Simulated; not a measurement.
{"reaction": "PtCl2F4 + HCl → PtCl3F3 + HF", "what": "Protolysis in the gas: the Cl of HCl takes the place of F on Pt, and that leaves with its H.", "about": "One reaction of two uncharged molecules in the gas. The first is a precursor for atomic layer or chemical vapour deposition, a fragment of one or the product of its earlier exchanges, and the other a co-reactant, etchant, by-product or radical that it may meet. Such reactions run where doses overlap, and are only analogues of those on a surface. The reaction was listed by rule, so the same pair may react faster in another way, and its molecules may never have been made. Each is taken as a monomer, though some, such as BH3 and many of Al's, dimerise. Formulas show which atoms are joined, and no multiple bonds.", "method": {"program": "PySCF 2.15.1, in Gaussian basis sets with density fitting. Elements beyond Kr have scalar-relativistic core potentials, and lighter ones no relativity.", "search": "The learned potential OrbMol-v2 searched each molecule's shapes, conformers and spins. It sought the path from random guesses with the bonds half made, and by drawing the free molecules together, and followed each saddle down on both sides. Isomers of one complex are taken to interconvert freely.", "structures": "The lowest few forms of each molecule and the lowest path's saddles were relaxed in ωB97X-D3(BJ), in def2-TZVP with def2-SVP on C and H. So were that path's intermediates, and the reactants' complex and the deepest one where the potential binds them by over 34 kJ/mol, in one whole spin. That functional also gave the harmonic vibrations (by finite differences), the dipoles, the Mayer bond orders and the Hirshfeld charges, whose free atoms are spherical, spin-restricted Hartree–Fock ones.", "energies": "Single points on those structures in def2-TZVPD, with no counterpoise correction. ωB97M-V is the main method, and each molecule has the spin that is lowest in it. Open shells are unrestricted, and so is a singlet saddle, pair's complex or molecule with a partly filled d shell, where ωB97X-D3(BJ) finds that lower. Those states were tested for stability only in that functional, from which the others start. The d⁰ molecules of Cr, Ru and Os were tested too, unless a doubt says otherwise, but are taken as open shells only where all four functionals prefer that by 8 kJ/mol or more, since exact exchange favours it. Other singlet molecules are restricted and untested. r²SCAN has no exact exchange, and usually puts barriers too low. Spin–orbit coupling is left out, but for the levels of free O, OH and halogen atoms, which are from separate first-order PBE0 runs in our DFT code.", "CCSD(T)": "On restricted Hartree–Fock orbitals with a frozen core, in def2-TZVPP, plus MP2's change on going to def2-QZVPP. It isn't extrapolated to a complete basis. Transition metals' outer s and p shells, and the d shells of Ga to Br and In to I, are correlated in these valence bases with no counterpoise correction, which overbinds their saddles and complexes (by up to 26 kJ/mol, or 39%, in a few tests in MP2).", "thermal_terms": "Ideal gases at 1 bar, of rigid rotors with unscaled harmonic vibrations, each in one conformer. The entropy of modes under about 100 cm⁻¹ is damped by Grimme's formula. All the methods share these terms.", "rates": "Transition-state theory from the free reactants over each saddle, with Eckart's tunnelling. That is in series with their meeting, as hard spheres 5 Å across, and with the products' parting, by detailed balance with such a meeting (or for a single product, with its falling apart at kT/h). They're forward rates, in the limit of high pressure, with any complex in a steady state. An error of 10 kJ/mol changes one eightfold at 300 °C. The shared entropies' error can be tenfold too, and isn't in the spread."}, "known_errors": ["Against measurements on small molecules, ωB97M-V missed three of our five marks. Its reaction enthalpies are off by 7 kJ/mol on average (8%) in 27 cases with no transition metal, which passed, and by 20 (24%) in 14 with one, which missed. Its 16 rates of abstraction are off threefold on average, which passed. Its 12 other rates are off twentyfold, and their changes between like cases by 106%, which missed. The worst are its only two of transition metals: Ti(NMe2)4 with NH3 is ten million times too slow, for no known reason, and Fe(CO)4 with H2, which changes spin, 20,000 times too fast. Its 20 activation energies are off by 7 kJ/mol (42%), which missed. In that order CCSD(T), which lacks that Ti case, is off by 6%, 16%, elevenfold, eightfold and 21%. Four more cases have no calculated rate. Nearly all the rates are of silanes and germanes, and none is of Mo, W, Ru, Rh or Ir, nor of an exchange between centres, a silylation, an addition to an oxo or a transfer of O.", "In 47 random cases with a rate, most of them small, a separate search from other random starts gave one over ten times higher in 1 (2%), by 300,000 times, and over ten times lower in 2.", "DFT refines only the potential's lowest saddle for a stage, unless that fails. "], "molecules": {"PtCl2F4": {"spin": "triplet", "other_spins_over_it_kJ_mol": {"singlet, as one determinant that mixes spins (⟨S²⟩ is 1.00 in ωB97M-V), so the pure spin's gap can be twice this": {"ωB97M-V": 14.8, "PW6B95-D3(BJ)": 16.3, "PBE0-D3(BJ)": 14.6, "r²SCAN-D4": -12.9}}, "reacting_bonds": ["Pt–F 1.86 Å, order 0.88"], "charges_e": ["Pt +0.81"], "dipole_D": 4.2, "symmetry_number": 2}, "HCl": {"spin": "singlet", "reacting_bonds": ["H–Cl 1.28 Å, order 0.99"], "dipole_D": 1.26, "symmetry_number": 1}, "PtCl3F3": {"spin": "triplet", "other_spins_over_it_kJ_mol": {"singlet, as one determinant that mixes spins (⟨S²⟩ is 1.01 in ωB97M-V), so the pure spin's gap can be twice this": {"ωB97M-V": 0.4, "PW6B95-D3(BJ)": 0.7, "PBE0-D3(BJ)": 0.6, "r²SCAN-D4": 1.2}}, "reacting_bonds": ["Pt–Cl 2.28 Å, order 0.72"], "charges_e": ["Pt +0.75"], "dipole_D": 2.99, "symmetry_number": 1}, "HF": {"spin": "singlet", "reacting_bonds": ["H–F 0.93 Å, order 0.97"], "dipole_D": 1.9, "symmetry_number": 1}}, "reaction_enthalpy_at_298_K_kJ_mol": {"ωB97M-V": -71.5, "PW6B95-D3(BJ)": -77.0, "PBE0-D3(BJ)": -77.6, "r²SCAN-D4": -67.5, "CCSD(T)": -81.9, "range": "14.4 kJ/mol, 19% of their mean size", "signs": "agree"}, "of_which_zero_point_kJ_mol": 4.9, "reaction_entropy_at_298_K_J_mol_K": 0.0, "ωB97M-V_reaction_free_energy_at_1_bar_kJ_mol": {"100 °C": -71.5, "200 °C": -71.7, "300 °C": -71.9, "400 °C": -72.1}, "paths": [{"whole_spin": "triplet", "tries": 192, "path": "The lowest that one search found. A lower one may exist.", "another_search": "Those tries were in two searches, of which the other gave a path that DFT didn't confirm whole.", "stages": [{"no_barrier": "On the potential the free reactants can fall together into an intermediate with no barrier. ωB97X-D3(BJ) single points at 19 places on that approach, from -4 to -85 kJ/mol over those molecules in their lowest spins, show none over 4 kJ/mol, though one between two of them wouldn't show, and that functional and basis tend to bind more than ωB97M-V does."}, {"saddle_between": "an intermediate that of the reacting bonds has only the old Pt–F and the new H–F and the products' complex, by descents in DFT", "imaginary_mode_cm-1": "114i", "enthalpy_over_the_free_reactants_at_298_K_kJ_mol": {"ωB97M-V": -37.7, "PW6B95-D3(BJ)": -35.1, "PBE0-D3(BJ)": -31.7, "r²SCAN-D4": -29.6, "CCSD(T)": -44.4, "range": "14.8 kJ/mol, 41% of their mean size", "signs": "agree"}, "of_which_zero_point_kJ_mol": 9.8, "entropy_at_298_K_J_mol_K": -123.6, "parting": ["Pt–F 2.59 Å, order 0.14", "H–Cl 3.78 Å, order 0.00"], "forming": ["Pt–Cl 3.08 Å, order 0.17", "H–F 0.94 Å, order 0.90"], "other_bonds_between_the_two": ["Cl–Cl 2.62 Å, order 0.31"], "charge_on_the_first_reactants_atoms_e": -0.12, "spin_on_them": 1.21, "structure_Å": "Pt 0.00 0.00 0.00; Cl 1.02 -1.65 1.06; Cl -1.30 -1.48 -1.02; F 1.25 -0.05 -1.39; F -0.25 2.47 -0.71; F 1.14 1.25 0.89; F -1.21 0.21 1.40; Cl -2.40 0.78 -1.77; H 0.45 2.61 -0.09"}], "lowest_complexes_found": [{"what": "the products' complex", "enthalpy_over_the_free_reactants_at_298_K_kJ_mol": {"ωB97M-V": -112.2, "PW6B95-D3(BJ)": -100.1, "PBE0-D3(BJ)": -101.0, "r²SCAN-D4": -76.0, "range": "36.2 kJ/mol, 37% of their mean size", "signs": "agree"}, "entropy_at_298_K_J_mol_K": -130.5, "parting": ["Pt–F 3.25 Å, order 0.04", "H–Cl 3.75 Å, order 0.00"], "forming": ["Pt–Cl 2.32 Å, order 0.60", "H–F 1.02 Å, order 0.73"], "other_bonds_between_the_two": ["Cl–Cl 2.55 Å, order 0.51", "F–H 1.35 Å, order 0.25"], "charge_on_the_first_reactants_atoms_e": -0.15, "spin_on_them": 1.49}, {"what": "an intermediate that of the reacting bonds has only the old Pt–F and the new H–F", "enthalpy_over_the_free_reactants_at_298_K_kJ_mol": {"ωB97M-V": -86.1, "PW6B95-D3(BJ)": -78.5, "PBE0-D3(BJ)": -86.8, "r²SCAN-D4": -85.7, "range": "8.3 kJ/mol, 10% of their mean size", "signs": "agree"}, "entropy_at_298_K_J_mol_K": -134.6, "parting": ["Pt–F 2.15 Å, order 0.28", "H–Cl 1.82 Å, order 0.27"], "forming": ["Pt–Cl 3.71 Å, order 0.03", "H–F 1.00 Å, order 0.73"], "other_bonds_between_the_two": ["Cl–Cl 2.60 Å, order 0.41"], "charge_on_the_first_reactants_atoms_e": -0.1, "spin_on_them": 1.32}]}], "rates": {"°C": [100, 200, 300, 400], "log10_rate_constant_cm3_per_molecule_and_s": {"ωB97M-V": [-9.4, -9.4, -9.6, -9.8], "PW6B95-D3(BJ)": [-9.4, -9.5, -9.7, -10.0], "PBE0-D3(BJ)": [-9.5, -9.6, -9.9, -10.2], "r²SCAN-D4": [-9.5, -9.8, -10.1, -10.3], "CCSD(T)": [-9.4, -9.4, -9.4, -9.5], "range": [0.1, 0.4, 0.7, 0.8]}, "ωB97M-V_log10_chance_per_collision": [0.0, -0.1, -0.3, -0.5], "ωB97M-V_limited_at_300_°C_by": "the reactants' meeting, so this is only a ceiling, and the need to line up can make the real rate far lower", "ωB97M-V_tunnelling_factor_at_the_highest_saddle": [1.0, 1.0, 1.0, 1.0]}, "doubts": ["An open 5d shell has strong spin–orbit coupling, which is left out, and can move these energies by tens of kJ/mol.", "Some of these results are doubtful; see the notes after them."], "notes_on_the_results": {"doubts": ["PtCl2F4 is lower as a singlet in r²SCAN-D4 (13 kJ/mol), but every method's values are for the triplet.", "In ωB97X-D3(BJ) PtCl2F4 has a triplet form at least 44 kJ/mol lower, in which a new Cl–Cl bond has formed and a ligand has left the Pt, so it may not last.", "In ωB97X-D3(BJ) PtCl3F3 has a singlet form at least 71 kJ/mol lower, in which a new Cl–Cl bond has formed and a ligand has left the Pt, so it may not last.", "Its highest saddle lies below the free reactants in electronic energy, where transition-state theory overstates the rate."]}, "run_times": ["search over shapes, conformers and spins, with the learned potential OrbMol-v2, 4 runs (2 to 7 atoms): 10 to 27 s each on 4 vCPUs (AMD EPYC, Intel Xeon).", "ωB97X-D3(BJ) relaxations and vibrations, and single points in four functionals, in PySCF, 2 runs (7 atoms): 8,708 to 11,189 s each on 16 vCPUs (AMD EPYC, Intel Xeon).", "ωB97X-D3(BJ) relaxations and vibrations, and single points in four functionals, in PySCF, 2 runs (2 atoms): 8 to 10 s each on 4 vCPUs (AMD EPYC).", "search for a reaction's path, with the learned potential OrbMol-v2, 2 runs (9 atoms): 229 to 370 s each on 16 vCPUs (AMD EPYC).", "ωB97X-D3(BJ) saddle search and vibrations, and single points in four functionals, in PySCF, 3 runs (9 atoms): 4,184 to 13,398 s each on 8 vCPUs (AMD EPYC).", "ωB97X-D3(BJ) relaxation of a complex, its vibrations, and single points in four functionals, in PySCF, 6 runs (9 atoms): 1,622 to 3,395 s each on 8 vCPUs (AMD EPYC).", "CCSD(T) in a triple-zeta basis, and MP2 in that and a quadruple-zeta one, in PySCF, 2 runs (9 atoms): 8,996 to 16,422 s each on 32 vCPUs (AMD EPYC).", "ωB97X-D3(BJ) single points along a path, in PySCF (9 atoms): 4,235 s on 8 vCPUs (AMD EPYC).", "CCSD(T) in a triple-zeta basis, and MP2 in that and a quadruple-zeta one, in PySCF, 2 runs (7 atoms): 6,552 to 6,968 s each on 16 vCPUs (AMD EPYC, Intel Xeon).", "CCSD(T) in a triple-zeta basis, and MP2 in that and a quadruple-zeta one, in PySCF, 2 runs (2 atoms): 4 s each on 4 vCPUs (AMD EPYC)."]}